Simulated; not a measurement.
{"material": "P6₃/mmc BN(0001) on P2₁2₁2₁ BaSiO₃(001)", "family": "junctions of semiconductors and insulators", "design": {"substrate": "BaSiO3", "film": "BN", "fit": 1}, "method": "One abrupt interface between two stoichiometric slabs in vacuum, at 0 K, with the film strained to the substrate. Each crystal was relaxed beforehand in r²SCAN+rVV10 in VASP. The learned potential PET-MAD ranked its faces and endings, and with D3 chose the arrangement, and but for a ferromagnet set the film's thinning and inner displacements and each slab's far face, which DFT holds as they are. r²SCAN+rVV10 in our DFT code (PAW, 480 eV, dipole correction) relaxed up to 6 Å on each side of the interface, and the same atoms of each slab alone, for up to three pairs of endings. The values are those of the pair with the highest work of separation less what its two cuts cost in the potential. Band edges are those of the unstrained bulk crystals in HSE06, plus any spin–orbit shift from r²SCAN in VASP, lined up by the atoms' potentials in each slab's middle, and followed to the interface along any field there.", "check_against_measurements": {"summary": "The valence offsets were compared with published measurements on 103 pairs, whatever face was measured, and the conduction offsets on 40, many of them derived from measured gaps. They were 0.91 and 0.93 eV off (root mean square). Half of the valence offsets were within 0.38 eV, but 19 missed by over 1 eV, and the worst by 3.9 eV. Sorted afterwards, those with a face that is said to be made neutral by a partly filled plane, or with a warning of a field, did no better than predicting no change, and those with a gap of over 6 eV were about 1.2 eV off. The work and the dipole are unchecked. About a fifth of the library was added after this comparison: most of its magnets, ordered alloys and semimetals, every crystal of over 24 atoms, and those with Pr, Nd or a noble gas.", "properties": {"valence offset": {"bar": "missed, with a mean error in a change of 0.92 eV, against a bar of 0.35 and 1.76 for predicting no change", "least_change_taken_as_resolved": "0.95 eV"}, "conduction offset": {"bar": "missed, with a mean error in a change of 0.70 eV, against a bar of 0.35 and 1.42 for predicting no change", "least_change_taken_as_resolved": "0.95 eV"}}}, "warnings": ["Nothing tests whether the two crystals would react, or whether this interface could be grown. Other faces, endings or oxygen contents can give very different values."], "caution": "Some of these results are doubtful; see the notes after them.", "substrate": {"formula": "BaSiO3", "space_group": "P2_12_12_1", "lattice_lengths_A": [4.569, 5.577, 12.419], "face": "(001)", "cells_in_the_ending": 1, "outer_planes_before_relaxing": "O, Ba at 0.3 Å, SiO at 1.0 Å, O at 1.5 Å", "hse06_gap_eV": 6.46, "spin_orbit_coupling_included": true, "bare_ionisation_energy_eV": 6.37, "bare_electron_affinity_eV": -0.09}, "film": {"formula": "BN", "space_group": "P6_3/mmc", "lattice_lengths_A": [2.502, 2.502, 6.471], "face": "(0001)", "cells_in_the_ending": 1, "outer_planes_before_relaxing": "BN, BN at 3.2 Å", "hse06_gap_eV": 5.52, "spin_orbit_coupling_included": false, "bare_ionisation_energy_eV": 6.26, "bare_electron_affinity_eV": 0.74}, "fit": "15 cells of BN(0001) on 3 of BaSiO₃(001), with [1-210] along [110], in 76.4 Å² and 270 atoms; the film is strained by −1.5% and −4.6% in the plane and −1.7% along its normal", "values": {"valence_offset_eV": 1.09, "conduction_offset_eV": 0.15, "work_of_separation_J_per_m2": 0.5, "shortest_distance_across_A": 1.54, "interface_dipole_eV": 0.98, "alignment": "between types I and II, as the two conduction edges are nearly level"}, "standard_errors": {}, "definitions": {"valence_offset_eV": "The film's valence edge less the substrate's.", "conduction_offset_eV": "The film's conduction edge less the substrate's.", "work_of_separation_J_per_m2": "The energy to part the interface into two relaxed slabs, with the film still strained.", "shortest_distance_across_A": "The shortest distance between an atom of the substrate and one of the film.", "interface_dipole_eV": "How far joining raises the film's levels against the substrate's, from where a common vacuum level puts them."}, "search": ["the learned potential PET-MAD, with D3's dispersion, relaxed 32 placings, and has a work of separation of 0.51 J/m² for this one", "BaSiO₃ ends, before relaxing and in one cell of its face, in O, Ba at 0.3 Å, SiO at 1.0 Å, O at 1.5 Å", "BN ends, before relaxing and in one cell of its face, in BN, BN at 3.2 Å"], "other_endings": [], "bonding": "shortest distance across 1.54 Å (B–O, the film's atom first); contacts within 1.17 times their covalent radii and 0.7 Å of both atoms' shortest: B–O 1.3 per nm² at 1.54 Å, N–Ba 7.8 per nm² at 3.05–3.29 Å, B–Ba 10.5 per nm² at 3.11–3.49 Å", "structure": {"cell_A": [[4.569, 5.577, 0.0], [-9.139, 5.577, 0.0], [0.0, 0.0, 50.4]], "symbols": "O Ba O Si O O Si O Ba O O Ba O Si O O Si O Ba O O Ba O Si O O Si O Ba O O Ba O Si O O Si O Ba O O Ba O Si O O Si O Ba O O Ba O Si O O Si O Ba O O Ba O Si O O Si O Ba O O Ba O Si O O Si O Ba O O Ba O Si O O Si O Ba O B N B N B N B N B N B N B N B N B N B N B N B N B N B N B N B N B N B N B N B N B N B N B N B N B N B N B N B N B N B N B N B N B N B N B N B N B N B N B N B N B N B N B N B N B N B N B N B N B N B N B N B N B N B N B N B N B N B N B N B N B N B N B N B N B N B N B N B N B N B N B N B N B N B N B N B N B N B N B N B N B N B N B N B N B N B N B N B N B N B N", "substrate_atoms": 90, "positions_from_the_learned_potential_A": [[-1.1, 7.85, 7.45], [-3.31, 9.37, 7.74], [-5.67, 5.15, 8.24], [-0.8, 6.7, 8.51], [-3.73, 6.75, 8.89], [-1.44, 7.09, 10.02], [-3.07, 7.23, 10.34], [-3.36, 8.8, 10.53], [-5.59, 4.53, 11.19], [-3.41, 6.24, 11.54], [-1.16, 9.01, 13.57], [-3.52, 7.33, 13.9], [-1.17, 6.02, 14.49], [-6.04, 4.47, 14.75], [-3.09, 9.93, 15.12], [-5.38, 4.01, 16.21], [-3.76, 9.47, 16.58], [-3.46, 7.92, 16.84], [-1.23, 6.61, 17.43], [-8.01, 4.94, 17.75], [-1.09, 7.7, 19.77], [-3.27, 9.39, 20.12], [-5.57, 5.06, 20.87], [-0.77, 6.7, 20.97], [-3.74, 6.91, 21.33], [-1.42, 7.23, 22.41], [-3.05, 7.26, 22.83], [-3.36, 8.8, 23.14], [-5.45, 4.4, 23.58], [-3.32, 6.09, 23.85], [-5.67, 7.85, 7.45], [1.26, 3.79, 7.74], [3.47, 5.15, 8.24], [-5.37, 6.7, 8.51], [0.84, 1.17, 8.89], [-6.01, 7.09, 10.02], [-7.64, 7.23, 10.34], [1.21, 3.23, 10.53], [3.54, 4.53, 11.19], [-7.98, 6.24, 11.54], [-5.73, 9.01, 13.57], [1.05, 1.76, 13.9], [-5.74, 6.02, 14.49], [3.1, 4.47, 14.75], [1.48, 4.36, 15.12], [-5.38, 9.58, 16.21], [0.81, 3.89, 16.58], [1.11, 2.34, 16.84], [-5.8, 6.61, 17.43], [1.13, 4.94, 17.75], [-5.79, 7.6, 19.85], [1.22, 3.76, 20.07], [3.46, 5.03, 20.71], [-5.35, 6.64, 21.04], [-8.29, 6.55, 21.43], [-6.04, 7.07, 22.53], [-7.67, 7.22, 22.8], [1.15, 3.2, 22.88], [3.44, 4.42, 23.55], [-8.05, 6.29, 24.07], [-1.1, 2.27, 7.45], [-3.31, 3.79, 7.74], [-1.1, 5.15, 8.24], [-0.8, 1.13, 8.51], [0.84, 6.75, 8.89], [-1.44, 1.52, 10.02], [1.5, 7.23, 10.34], [-3.36, 3.23, 10.53], [-1.02, 4.53, 11.19], [1.16, 6.24, 11.54], [-1.16, 3.43, 13.57], [1.05, 7.33, 13.9], [3.4, 6.02, 14.49], [-1.47, 4.47, 14.75], [-3.09, 4.36, 15.12], [-0.81, 4.01, 16.21], [-3.76, 3.89, 16.58], [-3.46, 2.34, 16.84], [-1.23, 1.03, 17.43], [-3.44, 4.94, 17.75], [-1.01, 2.06, 19.84], [-3.28, 3.77, 20.1], [-1.11, 5.14, 20.78], [-0.77, 0.99, 21.0], [0.86, 6.79, 21.29], [-1.42, 1.44, 22.45], [1.52, 7.16, 22.8], [-3.3, 3.15, 23.03], [-1.04, 4.57, 23.6], [1.16, 6.06, 23.87], [-1.36, 8.87, 42.95], [-2.48, 9.73, 42.94], [-2.45, 9.77, 39.67], [-1.33, 8.92, 39.67], [-1.35, 8.89, 36.41], [-2.46, 9.75, 36.41], [-2.46, 9.75, 33.23], [-1.35, 8.9, 33.23], [-1.37, 8.88, 30.01], [-2.49, 9.74, 29.9], [-2.52, 9.76, 26.5], [-1.41, 8.89, 26.73], [-3.5, 2.93, 42.95], [-4.61, 3.78, 42.94], [-4.58, 3.83, 39.67], [-3.46, 2.97, 39.67], [-3.48, 2.95, 36.41], [-4.6, 3.8, 36.41], [-4.6, 3.8, 33.23], [-3.48, 2.95, 33.23], [-3.5, 2.93, 29.95], [-4.62, 3.79, 29.89], [-4.65, 3.79, 26.66], [-3.53, 2.92, 26.67], [-0.15, 0.32, 42.95], [-1.26, 1.18, 42.94], [-1.23, 1.22, 39.67], [-0.11, 0.37, 39.67], [-0.13, 0.34, 36.41], [-1.25, 1.2, 36.41], [-1.24, 1.2, 33.23], [-0.13, 0.34, 33.23], [-0.15, 0.33, 29.78], [-1.27, 1.19, 29.82], [-1.31, 1.17, 26.36], [-0.22, 0.3, 26.11], [-6.85, 5.53, 42.95], [-7.97, 6.38, 42.94], [-7.93, 6.43, 39.67], [-6.82, 5.57, 39.67], [-6.83, 5.55, 36.41], [-7.95, 6.4, 36.41], [-7.95, 6.4, 33.23], [-6.83, 5.55, 33.23], [-6.85, 5.53, 29.71], [-7.97, 6.39, 29.61], [-8.02, 6.38, 25.59], [-6.86, 5.5, 26.06], [-4.41, 5.16, 42.95], [-5.53, 6.01, 42.94], [-5.5, 6.06, 39.67], [-4.38, 5.2, 39.67], [-4.39, 5.18, 36.41], [-5.51, 6.03, 36.41], [-5.51, 6.03, 33.23], [-4.39, 5.18, 33.23], [-4.41, 5.17, 29.84], [-5.53, 6.02, 29.71], [-5.57, 6.02, 26.33], [-4.45, 5.16, 26.5], [-1.97, 4.78, 42.95], [-3.09, 5.64, 42.94], [-3.06, 5.69, 39.67], [-1.94, 4.83, 39.67], [-1.96, 4.8, 36.41], [-3.07, 5.66, 36.41], [-3.07, 5.66, 33.23], [-1.96, 4.81, 33.23], [-1.98, 4.79, 29.99], [-3.1, 5.65, 29.99], [-3.13, 5.66, 26.65], [-2.01, 4.8, 26.6], [-1.06, 2.55, 42.95], [-2.18, 3.41, 42.94], [-2.15, 3.45, 39.67], [-1.03, 2.6, 39.67], [-1.04, 2.57, 36.41], [-2.16, 3.43, 36.41], [-2.16, 3.43, 33.23], [-1.04, 2.58, 33.23], [-1.07, 2.57, 29.79], [-2.18, 3.42, 29.84], [-2.22, 3.41, 26.51], [-1.12, 2.57, 26.24], [1.38, 2.18, 42.95], [0.26, 3.04, 42.94], [0.29, 3.08, 39.67], [1.41, 2.23, 39.67], [1.4, 2.2, 36.41], [0.28, 3.06, 36.41], [0.28, 3.06, 33.23], [1.4, 2.2, 33.23], [1.37, 2.19, 29.71], [0.25, 3.06, 29.77], [0.24, 3.03, 26.34], [1.35, 2.21, 26.07], [-5.32, 7.39, 42.95], [-6.44, 8.24, 42.94], [-6.41, 8.29, 39.67], [-5.29, 7.43, 39.67], [-5.31, 7.41, 36.41], [-6.42, 8.26, 36.41], [-6.42, 8.26, 33.23], [-5.31, 7.41, 33.23], [-5.33, 7.39, 29.87], [-6.45, 8.25, 29.85], [-6.5, 8.24, 26.41], [-5.36, 7.4, 26.42], [-2.89, 7.01, 42.95], [-4.01, 7.87, 42.94], [-3.97, 7.92, 39.67], [-2.86, 7.06, 39.67], [-2.87, 7.04, 36.41], [-3.99, 7.89, 36.41], [-3.99, 7.89, 33.23], [-2.87, 7.04, 33.23], [-2.9, 7.03, 30.11], [-4.02, 7.88, 30.07], [-4.05, 7.89, 26.69], [-2.94, 7.03, 26.88], [-0.45, 6.64, 42.95], [-1.57, 7.5, 42.94], [-1.54, 7.54, 39.67], [-0.42, 6.69, 39.67], [-0.43, 6.66, 36.41], [-1.55, 7.52, 36.41], [-1.55, 7.52, 33.23], [-0.43, 6.66, 33.23], [-0.46, 6.65, 30.18], [-1.58, 7.51, 30.21], [-1.61, 7.51, 26.91], [-0.48, 6.64, 27.01], [0.46, 4.41, 42.95], [-0.65, 5.27, 42.94], [-0.62, 5.31, 39.67], [0.5, 4.46, 39.67], [0.48, 4.43, 36.41], [-0.64, 5.29, 36.41], [-0.64, 5.29, 33.23], [0.48, 4.43, 33.23], [0.46, 4.42, 30.02], [-0.66, 5.27, 30.14], [-0.69, 5.26, 26.83], [0.42, 4.38, 26.74], [2.9, 4.04, 42.95], [1.78, 4.9, 42.94], [1.82, 4.94, 39.67], [2.93, 4.09, 39.67], [2.92, 4.06, 36.41], [1.8, 4.92, 36.41], [1.8, 4.92, 33.23], [2.92, 4.06, 33.23], [2.9, 4.05, 29.98], [1.78, 4.9, 30.1], [1.75, 4.9, 26.78], [2.86, 4.03, 26.7], [-3.8, 9.25, 42.95], [-4.92, 10.1, 42.94], [-4.89, 10.15, 39.67], [-3.77, 9.29, 39.67], [-3.78, 9.27, 36.41], [-4.9, 10.12, 36.41], [-4.9, 10.12, 33.23], [-3.78, 9.27, 33.23], [-3.81, 9.26, 29.99], [-4.92, 10.12, 29.96], [-4.95, 10.14, 26.55], [-3.84, 9.28, 26.67], [1.99, 6.27, 42.95], [0.87, 7.13, 42.94], [0.9, 7.17, 39.67], [2.02, 6.32, 39.67], [2.01, 6.29, 36.41], [0.89, 7.15, 36.41], [0.89, 7.15, 33.23], [2.01, 6.29, 33.23], [1.99, 6.28, 30.03], [0.87, 7.14, 30.12], [0.85, 7.12, 26.84], [1.98, 6.28, 26.82]], "relaxed_positions_A": [[-1.1, 7.85, 7.45], [-3.31, 9.37, 7.74], [-5.67, 5.15, 8.24], [-0.8, 6.7, 8.51], [-3.73, 6.75, 8.89], [-1.44, 7.09, 10.02], [-3.07, 7.23, 10.34], [-3.36, 8.8, 10.53], [-5.59, 4.53, 11.19], [-3.41, 6.24, 11.54], [-1.16, 9.01, 13.57], [-3.52, 7.33, 13.9], [-1.17, 6.02, 14.49], [-6.04, 4.47, 14.75], [-3.09, 9.93, 15.12], [-5.38, 4.01, 16.21], [-3.76, 9.47, 16.58], [-3.46, 7.92, 16.84], [-1.23, 6.61, 17.43], [-8.01, 4.94, 17.75], [-1.08, 7.73, 19.75], [-3.28, 9.4, 20.13], [-5.59, 5.08, 20.82], [-0.77, 6.71, 20.94], [-3.74, 6.9, 21.3], [-1.42, 7.24, 22.38], [-3.05, 7.27, 22.79], [-3.37, 8.82, 23.07], [-5.47, 4.43, 23.57], [-3.33, 6.11, 23.82], [-5.67, 7.85, 7.45], [1.26, 3.79, 7.74], [3.47, 5.15, 8.24], [-5.37, 6.7, 8.51], [0.84, 1.17, 8.89], [-6.01, 7.09, 10.02], [-7.64, 7.23, 10.34], [1.21, 3.23, 10.53], [3.54, 4.53, 11.19], [-7.98, 6.24, 11.54], [-5.73, 9.01, 13.57], [1.05, 1.76, 13.9], [-5.74, 6.02, 14.49], [3.1, 4.47, 14.75], [1.48, 4.36, 15.12], [-5.38, 9.58, 16.21], [0.81, 3.89, 16.58], [1.11, 2.34, 16.84], [-5.8, 6.61, 17.43], [1.13, 4.94, 17.75], [-5.78, 7.64, 19.83], [1.22, 3.79, 20.09], [3.46, 5.06, 20.68], [-5.36, 6.66, 21.01], [-8.29, 6.58, 21.42], [-6.02, 7.08, 22.5], [-7.65, 7.24, 22.8], [1.17, 3.22, 22.87], [3.45, 4.46, 23.55], [-8.03, 6.3, 24.06], [-1.1, 2.27, 7.45], [-3.31, 3.79, 7.74], [-1.1, 5.15, 8.24], [-0.8, 1.13, 8.51], [0.84, 6.75, 8.89], [-1.44, 1.52, 10.02], [1.5, 7.23, 10.34], [-3.36, 3.23, 10.53], [-1.02, 4.53, 11.19], [1.16, 6.24, 11.54], [-1.16, 3.43, 13.57], [1.05, 7.33, 13.9], [3.4, 6.02, 14.49], [-1.47, 4.47, 14.75], [-3.09, 4.36, 15.12], [-0.81, 4.01, 16.21], [-3.76, 3.89, 16.58], [-3.46, 2.34, 16.84], [-1.23, 1.03, 17.43], [-3.44, 4.94, 17.75], [-1.01, 2.09, 19.82], [-3.28, 3.79, 20.11], [-1.1, 5.15, 20.74], [-0.76, 1.01, 20.98], [0.86, 6.81, 21.27], [-1.43, 1.46, 22.43], [1.51, 7.19, 22.77], [-3.3, 3.18, 22.99], [-1.04, 4.57, 23.6], [1.14, 6.09, 23.85], [-1.38, 8.91, 42.98], [-2.49, 9.76, 42.98], [-2.46, 9.81, 39.7], [-1.34, 8.96, 39.7], [-1.36, 8.93, 36.44], [-2.48, 9.78, 36.44], [-2.48, 9.79, 33.26], [-1.36, 8.93, 33.26], [-1.36, 8.83, 30.04], [-2.47, 9.69, 29.94], [-2.51, 9.78, 26.55], [-1.4, 8.91, 26.79], [-3.51, 2.96, 42.98], [-4.63, 3.82, 42.98], [-4.59, 3.86, 39.7], [-3.48, 3.01, 39.7], [-3.49, 2.98, 36.44], [-4.61, 3.84, 36.44], [-4.61, 3.84, 33.26], [-3.49, 2.98, 33.26], [-3.49, 2.87, 29.96], [-4.61, 3.72, 29.89], [-4.64, 3.8, 26.72], [-3.52, 2.94, 26.72], [-0.16, 0.36, 42.98], [-1.28, 1.21, 42.98], [-1.24, 1.26, 39.7], [-0.13, 0.41, 39.7], [-0.14, 0.38, 36.44], [-1.26, 1.23, 36.44], [-1.26, 1.24, 33.26], [-0.14, 0.38, 33.26], [-0.13, 0.28, 29.8], [-1.26, 1.13, 29.85], [-1.31, 1.18, 26.36], [-0.22, 0.32, 26.09], [-6.86, 5.56, 42.98], [-7.98, 6.42, 42.98], [-7.95, 6.46, 39.7], [-6.83, 5.61, 39.7], [-6.84, 5.58, 36.44], [-7.96, 6.44, 36.44], [-7.96, 6.44, 33.26], [-6.84, 5.59, 33.26], [-6.84, 5.47, 29.7], [-7.96, 6.33, 29.58], [-8.0, 6.39, 25.59], [-6.85, 5.5, 26.07], [-4.42, 5.19, 42.98], [-5.54, 6.05, 42.98], [-5.51, 6.09, 39.7], [-4.39, 5.24, 39.7], [-4.4, 5.21, 36.44], [-5.52, 6.07, 36.44], [-5.52, 6.07, 33.26], [-4.4, 5.21, 33.26], [-4.4, 5.1, 29.83], [-5.51, 5.96, 29.67], [-5.56, 6.03, 26.35], [-4.44, 5.17, 26.53], [-1.99, 4.82, 42.98], [-3.1, 5.68, 42.98], [-3.07, 5.72, 39.7], [-1.95, 4.87, 39.7], [-1.97, 4.84, 36.44], [-3.08, 5.7, 36.44], [-3.08, 5.7, 33.26], [-1.97, 4.84, 33.26], [-1.96, 4.73, 30.0], [-3.08, 5.59, 30.0], [-3.12, 5.68, 26.69], [-2.0, 4.81, 26.63], [-1.07, 2.59, 42.98], [-2.19, 3.44, 42.98], [-2.16, 3.49, 39.7], [-1.04, 2.64, 39.7], [-1.05, 2.61, 36.44], [-2.17, 3.46, 36.44], [-2.17, 3.47, 33.26], [-1.05, 2.61, 33.26], [-1.05, 2.51, 29.79], [-2.17, 3.36, 29.82], [-2.21, 3.43, 26.53], [-1.11, 2.58, 26.22], [1.36, 2.22, 42.98], [0.25, 3.07, 42.98], [0.28, 3.12, 39.7], [1.4, 2.26, 39.7], [1.38, 2.24, 36.44], [0.27, 3.09, 36.44], [0.27, 3.09, 33.26], [1.38, 2.24, 33.26], [1.39, 2.13, 29.69], [0.27, 3.0, 29.76], [0.24, 3.04, 26.34], [1.35, 2.22, 26.07], [-5.34, 7.42, 42.98], [-6.45, 8.28, 42.98], [-6.42, 8.32, 39.7], [-5.3, 7.47, 39.7], [-5.32, 7.44, 36.44], [-6.44, 8.3, 36.44], [-6.44, 8.3, 33.26], [-5.32, 7.44, 33.26], [-5.31, 7.33, 29.86], [-6.43, 8.19, 29.85], [-6.5, 8.25, 26.43], [-5.34, 7.41, 26.43], [-2.9, 7.05, 42.98], [-4.02, 7.91, 42.98], [-3.99, 7.95, 39.7], [-2.87, 7.1, 39.7], [-2.88, 7.07, 36.44], [-4.0, 7.93, 36.44], [-4.0, 7.93, 33.26], [-2.88, 7.07, 33.26], [-2.88, 6.96, 30.13], [-4.0, 7.82, 30.11], [-4.04, 7.91, 26.74], [-2.93, 7.04, 26.93], [-0.46, 6.68, 42.98], [-1.58, 7.53, 42.98], [-1.55, 7.58, 39.7], [-0.43, 6.73, 39.7], [-0.44, 6.7, 36.44], [-1.56, 7.55, 36.44], [-1.56, 7.56, 33.26], [-0.44, 6.7, 33.26], [-0.44, 6.59, 30.23], [-1.56, 7.46, 30.25], [-1.6, 7.53, 26.98], [-0.47, 6.66, 27.08], [0.45, 4.45, 42.98], [-0.67, 5.3, 42.98], [-0.63, 5.35, 39.7], [0.48, 4.49, 39.7], [0.47, 4.47, 36.44], [-0.65, 5.32, 36.44], [-0.65, 5.32, 33.26], [0.47, 4.47, 33.26], [0.48, 4.35, 30.03], [-0.64, 5.21, 30.17], [-0.68, 5.28, 26.86], [0.43, 4.4, 26.73], [2.89, 4.08, 42.98], [1.77, 4.93, 42.98], [1.8, 4.98, 39.7], [2.92, 4.12, 39.7], [2.91, 4.1, 36.44], [1.79, 4.95, 36.44], [1.79, 4.95, 33.26], [2.91, 4.1, 33.26], [2.91, 3.99, 30.02], [1.8, 4.84, 30.14], [1.75, 4.91, 26.79], [2.86, 4.04, 26.7], [-3.81, 9.28, 42.98], [-4.93, 10.14, 42.98], [-4.9, 10.18, 39.7], [-3.78, 9.33, 39.7], [-3.8, 9.3, 36.44], [-4.91, 10.16, 36.44], [-4.91, 10.16, 33.26], [-3.8, 9.3, 33.26], [-3.79, 9.2, 30.04], [-4.91, 10.06, 30.02], [-4.95, 10.16, 26.58], [-3.83, 9.3, 26.72], [1.97, 6.31, 42.98], [0.86, 7.16, 42.98], [0.89, 7.21, 39.7], [2.01, 6.35, 39.7], [1.99, 6.33, 36.44], [0.88, 7.18, 36.44], [0.88, 7.18, 33.26], [1.99, 6.33, 33.26], [2.0, 6.22, 30.07], [0.88, 7.08, 30.16], [0.86, 7.14, 26.89], [1.99, 6.29, 26.83]], "largest_force_eV_per_A": 0.187}, "notes_on_the_results": {"warnings": ["In the slab of BN, the elements' potentials have shifted from the bulk's by amounts that differ by 0.29 eV, and their mean places its edges.", "The interface has rearranged, moving an atom of B in BN by 1.3 Å. The work includes that, and another search could end elsewhere."]}, "run_times": ["structure search with the learned potential PET-MAD and D3 (270 atoms): 1,248 s on 16 vCPUs (AMD EPYC).", "r²SCAN+rVV10 potentials and edges of a bulk crystal in our DFT code, 2 runs (4 to 20 atoms): 3 to 14 s each on 16 vCPUs (AMD EPYC).", "HSE06 band edges of a bulk crystal in our DFT code, 2 runs (4 to 20 atoms): 4 to 12 s each on 16 vCPUs (AMD EPYC).", "r²SCAN+rVV10 relaxation of a slab in our DFT code, 3 runs (90 to 270 atoms): 36 to 478 s each on 16 vCPUs (AMD EPYC, Intel Xeon).", "r²SCAN+rVV10 single point of a slab in our DFT code, 3 runs (90 to 270 atoms): 38 to 173 s each on 16 vCPUs (AMD EPYC)."]}